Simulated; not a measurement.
{"formula": "Gd3AsS5Cl2", "space_group": "Cc", "property": "Bader charges", "method": {"name": "r²SCAN, with Bader's analysis of the density", "program": "our DFT code", "known_error": "In our tests on over 100 crystals, our DFT code's and VASP's mean charges of an element differed by 0.01 e in the median, and by about 0.3 e at most, in perchlorates, where our DFT code's match a calculation with all the electrons."}, "notes": ["Sites are numbered by element in the order of the structure's list, and are given only where an element's atoms differ by 0.05 e or more.", "A Bader charge is not an oxidation state: in a salt it's usually smaller, and in an alloy it also counts how the atoms share the space.", "Our own script averages the atoms' charges, and gives any maximum of the density on a bond between two like atoms of a non-metal or metalloid to those atoms.", "The remaining notes are on the crystal's structure and ground state.", "The gap in r²SCAN is typically 20 to 30% too narrow, by our tests.", "r²SCAN can choose the wrong magnetic order, or give one to a crystal that really has none."], "caution": "The crystal's structure or ground state is in some doubt; see the notes after the results.", "structure": {"cell": {"a": 21.68, "b": 6.779, "c": 6.891, "beta": 98.78}, "sites": [["Gd", "4a", 0, 0.2013, 0], ["Gd", "4a", 0.1538, 0.2052, 0.6499], ["Gd", "4a", 0.3007, 0.2093, 0.1302], ["As", "4a", 0.4549, 0.189, 0.9381], ["S", "4a", 0.0324, 0.4273, 0.6679], ["S", "4a", 0.0739, 0.0551, 0.3302], ["S", "4a", 0.2299, 0.0572, 0.3924], ["S", "4a", 0.3858, 0.057, 0.4685], ["S", "4a", 0.4198, 0.4187, 0.1332], ["Cl", "4a", 0.1628, 0.3996, 0.0079], ["Cl", "4a", 0.2878, 0.402, 0.7709]], "relaxed_in": "r²SCAN", "starting_structure": "a guess, made by putting other elements into another crystal's structure, and relaxing or resizing it with learned potentials"}, "values": {"mean_charges_e": {"Gd": 2.0, "As": 0.82, "S": -1.06, "Cl": -0.75}, "charges_of_unlike_sites_e": {"Gd1": 1.95, "Gd2": 2.02, "Gd3": 2.02, "S1": -0.93, "S2": -1.24, "S3": -1.23, "S4": -0.95, "S5": -0.95}, "mean_basin_volumes_Å3": {"Gd": 16.5, "As": 17.2, "S": 25.7, "Cl": 27.4}}, "ground_state": {"method": "r²SCAN", "program": "our DFT code", "energy_above_hull_meV_per_atom": 0, "magnetic_order": "ferrimagnetic", "kind_of_order_is_decided_in_this_method": false}, "notes_on_the_results": {"notes": ["The remaining notes are on the crystal's structure and ground state.", "The magnetic order is undecided, since the lowest states are too close to rank with confidence."]}, "run_times": {"this_property": ["Our DFT code, r²SCAN single point with Bader charges (22 atoms, 100 k-points, spin-polarised): 3.0 min on 16 vCPUs (Intel Xeon)."]}}